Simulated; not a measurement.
{"formula": "FrRb2Au3Sb2", "space_group": "R-3m", "property": "phonon spectrum", "method": {"name": "harmonic phonons by finite displacements in r²SCAN+rVV10", "program": "The DFT code for the forces and phonopy 4.13 for the interpolation, with our own scripts for the force constants and sums", "known_error": "In our tests of r²SCAN on insulators without moments, the highest optical frequency at Γ, without any longitudinal shift, was typically 1.3% from the measured one (91 crystals) and the entropy at 298 K 1.2% (62), with nine in ten within about 6 and 4%, but one soft polar mode was 30% too low."}, "notes": ["The force constants are from frozen waves at 4 distinct wavevectors, on a superlattice that is at least 13 Å across.", "The LO–TO splitting is from Born charges and ε∞ found by perturbation theory with r²SCAN.", "The optical frequencies at Γ are without the shift of the longitudinal modes.", "The sums over the modes are given whether or not the crystal survives to each temperature, and leave out anharmonicity and thermal expansion.", "An instability between the calculated wavevectors could be missed, as could a weak one to a uniform strain.", "The Debye temperature is that of a Debye spectrum with the same mean frequency, and can lie far from the usual one, which rests on the sound waves.", "The dispersion's lines are in the reciprocal axes of the conventional cell, and run from Γ up to the wave that doubles the primitive cell. A point with * is interpolated, which is least sure for the lowest branches, and can make a real mode imaginary. At ζ = 0 the longitudinal modes have their shift for that direction.", "Wavevectors q are in the reciprocal axes of the conventional cell.", "The vibrations are calculated without spin–orbit coupling, which can shift them with such heavy atoms.", "The remaining notes are on the crystal's structure and ground state.", "Nearly all the compounds of Fr from which the hull is built are copies of like elements' compounds, so a missing competing phase is likelier than usual.", "The gap in r²SCAN+rVV10 is typically 20 to 30% too narrow, by our tests."], "values": {"has_imaginary_modes": false, "highest_frequency_cm-1": 194, "optical_frequencies_at_gamma_cm-1": [26, 31, 31, 38, 43, 43, 44, 56, 56, 66, 66, 69, 78, 78, 95, 121, 121, 158, 158, 164, 188], "highest_longitudinal_frequency_at_gamma_cm-1": 194, "frequencies_at_zone_boundary_cm-1": {"q = (0, 1/2, 1)": [19, 20, 28, 31, 34, 35, 38, 39, 40, 40, 46, 49, 66, 69, 72, 73, 82, 95, 125, 134, 141, 158, 177, 184], "q = (1/2, 0, 1/2)": [20, 24, 28, 34, 36, 37, 37, 39, 40, 42, 42, 50, 65, 69, 72, 75, 79, 96, 125, 134, 142, 159, 178, 186], "q = (0, 0, 3/2)": [22, 22, 27, 31, 31, 37, 37, 40, 40, 44, 57, 57, 67, 67, 68, 79, 79, 95, 121, 121, 160, 160, 164, 194]}, "dispersion_cm-1": {"(ζ, 0, 0)": {"ζ = 0": [0, 0, 0, 26, 31, 31, 38, 43, 44, 46, 56, 56, 66, 66, 69, 78, 83, 95, 121, 121, 158, 164, 164, 188], "ζ = 3/8*": [18, 22, 27, 29, 32, 35, 38, 40, 41, 41, 47, 50, 66, 71, 72, 75, 79, 95, 124, 130, 146, 158, 177, 186], "ζ = 3/4*": [21, 22, 27, 31, 31, 33, 37, 38, 41, 43, 51, 52, 66, 70, 71, 78, 78, 96, 122, 126, 152, 159, 171, 190], "ζ = 9/8*": [17, 20, 26, 30, 31, 34, 38, 40, 41, 44, 55, 55, 66, 67, 69, 78, 78, 97, 122, 123, 157, 159, 166, 192], "ζ = 3/2": [19, 20, 28, 31, 34, 35, 38, 39, 40, 40, 46, 49, 66, 69, 72, 73, 82, 95, 125, 134, 141, 158, 177, 184]}, "(ζ, ζ, 0)": {"ζ = 0": [0, 0, 0, 26, 31, 31, 38, 43, 44, 46, 56, 56, 66, 66, 69, 78, 83, 95, 121, 121, 158, 164, 164, 188], "ζ = 1/6*": [15, 20, 25, 26, 32, 33, 36, 41, 42, 42, 49, 52, 66, 70, 73, 77, 78, 95, 124, 127, 151, 158, 175, 187], "ζ = 1/4*": [19, 23, 26, 28, 34, 36, 37, 39, 41, 42, 46, 50, 66, 70, 71, 78, 78, 95, 124, 132, 144, 158, 179, 185], "ζ = 1/3*": [20, 25, 25, 31, 33, 34, 38, 38, 41, 44, 46, 48, 66, 69, 70, 78, 80, 95, 124, 137, 138, 157, 181, 182], "ζ = 1/2": [19, 20, 28, 31, 34, 35, 38, 39, 40, 40, 46, 49, 66, 69, 72, 73, 82, 95, 125, 134, 141, 158, 177, 184]}, "(0, 0, ζ)": {"ζ = 0": [0, 0, 0, 29, 31, 31, 42, 43, 43, 44, 56, 56, 66, 66, 78, 78, 78, 95, 121, 121, 158, 158, 164, 194], "ζ = 3/8*": [8, 8, 14, 30, 31, 31, 42, 42, 42, 44, 56, 56, 66, 66, 74, 78, 78, 97, 121, 121, 159, 159, 164, 194], "ζ = 3/4*": [15, 15, 23, 31, 31, 33, 40, 40, 43, 44, 57, 57, 67, 67, 68, 78, 78, 98, 121, 121, 159, 159, 164, 194], "ζ = 9/8*": [20, 20, 27, 31, 31, 36, 38, 38, 43, 44, 57, 57, 67, 67, 67, 79, 79, 96, 121, 121, 160, 160, 164, 194], "ζ = 3/2": [22, 22, 27, 31, 31, 37, 37, 40, 40, 44, 57, 57, 67, 67, 68, 79, 79, 95, 121, 121, 160, 160, 164, 194]}}, "density_of_states": {"bin_width_cm-1": 10, "percent_of_modes": [0, 3, 11, 18, 13, 4, 7, 13, 1, 4, 0, 0, 6, 2, 3, 5, 1, 3, 4, 1]}, "mean_frequency_cm-1": 75, "mean_frequency_by_element_cm-1": {"Fr": 38, "Rb": 74, "Au": 59, "Sb": 118}, "debye_temperature_of_the_mean_frequency_K": 144, "widest_gap_cm-1": 23, "branch_groups": [{"branches": 12, "range_cm-1": [0, 57], "kinetic_energy_percent": {"Au": 59, "Fr": 24, "Sb": 12}}, {"branches": 5, "range_cm-1": [65, 83], "kinetic_energy_percent": {"Rb": 87}}, {"branches": 1, "range_cm-1": [94, 98], "kinetic_energy_percent": {"Rb": 96}}, {"branches": 6, "range_cm-1": [121, 194], "kinetic_energy_percent": {"Sb": 72, "Au": 26}}], "zero_point_energy_meV_per_atom": 14.0, "vibrational_free_energy_meV_per_atom": {"50 K": 10, "100 K": -2, "200 K": -43, "298 K": -95, "600 K": -300, "1000 K": -633}, "vibrational_entropy_J_per_K_mol_atoms": {"50 K": 16.4, "100 K": 30.2, "200 K": 46.3, "298 K": 56.1, "600 K": 73.4, "1000 K": 86.1}, "isochoric_heat_capacity_J_per_K_mol_atoms": {"50 K": 17.2, "100 K": 22.0, "200 K": 24.1, "298 K": 24.6, "600 K": 24.8, "1000 K": 24.9}, "isochoric_specific_heat_at_298_K_J_per_g_K": 0.16, "mean_on_site_force_constant_N_per_m": {"Fr": 20, "Rb": 29, "Au": 72, "Sb": 121}, "rms_displacement_along_one_axis_at_298_K_Å": {"Fr": 0.172, "Rb": 0.16, "Au": 0.184, "Sb": 0.148}, "rms_displacement_along_one_axis_at_0_K_Å": {"Fr": 0.046, "Rb": 0.055, "Au": 0.048, "Sb": 0.043}, "rms_displacement_by_axis_at_298_K_Å": {"Fr": {"c": 0.191, "perpendicular to c": 0.162}, "Rb": {"c": 0.146, "perpendicular to c": 0.166}, "Au": {"c": 0.167, "perpendicular to c": 0.192}, "Sb": {"c": 0.134, "perpendicular to c": 0.155}}}, "structure": {"cell": {"a": 6.511, "c": 21.9}, "sites": [["Fr", "3a", 0, 0, 0], ["Rb", "6c", 0, 0, 0.4197], ["Au", "9d", 0.5, 0, 0.5], ["Sb", "6c", 0, 0, 0.2527]], "relaxed_in": "r²SCAN+rVV10", "starting_structure": "a guess, made by putting other elements into another crystal's structure, with its cell estimated from like compounds, by learned potentials and a fit to DFT's volumes"}, "ground_state": {"method": "r²SCAN+rVV10", "program": "dft", "energy_above_hull_meV_per_atom": 0, "magnetic_order": "none"}, "notes_on_the_results": {"notes": ["The zone's boundary is listed only where a wave doubles the cell. The softest mode there has 57% of its kinetic energy on Au, 21% on Fr and 19% on Sb. Au moves furthest."]}, "run_times": {"this_property": ["r²SCAN+rVV10 single point (8 atoms, 128 k-points): 2.1 min on 4 vCPUs (Intel Xeon).", "r²SCAN+rVV10 single point, 31 runs: from 1.8 min (8 atoms, 128 k-points) to 4.3 min (16 atoms, 64 k-points) on 16 vCPUs (Intel Xeon), summing to 98 min.", "r²SCAN DFPT permittivity and Born charges with their ground state (8 atoms, 108 k-points, 600-point k-mesh for the field's response in a reduced basis): 6.5 min on 16 vCPUs (Intel Xeon).", "phonopy, phonon spectrum and thermal properties from given force constants (8 atoms): 3 s on 4 vCPUs (Intel Xeon).", "phonopy, phonon density of states from given force constants (8 atoms): 2 s on 4 vCPUs (Intel Xeon).", "phonopy, phonon dispersion from given force constants (8 atoms): 3 s on 4 vCPUs (Intel Xeon).", "Together these used 28 vCPU-hours."]}}